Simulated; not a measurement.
{"material": "P4bm Ba₂TiSi₂O₈(100) on P-6m2 GaSe(0001)", "family": "junctions of semiconductors and insulators", "design": {"substrate": "GaSe", "film": "Ba2TiSi2O8", "fit": 1}, "method": "One abrupt interface between two stoichiometric slabs in vacuum, at 0 K, with the film strained to the substrate. Indices are on the axes of each space group's standard setting. Each crystal was relaxed beforehand in r²SCAN+rVV10 in VASP. The learned potential PET-MAD ranked its faces and endings, and with D3 chose the arrangement, and but for magnetic metals and some other magnets set the film's thinning and inner displacements and each slab's far face, which DFT holds as they are. r²SCAN+rVV10 in our DFT code (PAW, 480 eV, dipole correction) relaxed up to 6 Å on each side of the interface, and the same atoms of each slab alone, for up to three pairs of endings. The values are those of the pair with the highest work of separation less the cost of its two cuts, which is the potential's less what the bare slabs gain in DFT. Band edges are those of the unstrained bulk crystals in HSE06, plus any spin–orbit shift from r²SCAN in VASP, lined up by the atoms' potentials in each slab's middle, and followed to the interface along any field there.", "check_against_measurements": {"summary": "The valence offsets were compared with published measurements on 103 pairs, whatever face was measured, and the conduction offsets on 40, many of them derived from measured gaps. They were 0.91 and 0.93 eV off (root mean square). Half of the valence offsets were within 0.38 eV, but 19 missed by over 1 eV, and the worst by 3.9 eV. Sorted afterwards, those with a face that is said to be made neutral by a partly filled plane, or with a warning of a field, did no better than predicting no change, and those with a gap of over 6 eV were about 1.2 eV off. The work and the dipole are unchecked. About a fifth of the library was added after this comparison: most of its magnets, ordered alloys and semimetals, every crystal of over 24 atoms, and those with Pr, Nd or a noble gas.", "properties": {"valence offset": {"bar": "missed, with a mean error in a change of 0.92 eV, against a bar of 0.35 and 1.76 for predicting no change", "least_change_taken_as_resolved": "0.95 eV"}, "conduction offset": {"bar": "missed, with a mean error in a change of 0.70 eV, against a bar of 0.35 and 1.42 for predicting no change", "least_change_taken_as_resolved": "0.95 eV"}}}, "warnings": ["Only those faces of Ba₂TiSi₂O₈ that have small cells were tried, so it may have one of lower energy.", "Nothing tests how far the two crystals would react in time, or whether this interface could be grown. Other faces, endings or oxygen contents can give very different values."], "substrate": {"formula": "GaSe", "space_group": "P-6m2", "lattice_lengths_A": [3.76, 3.76, 16.028], "face": "(0001)", "cells_in_the_ending": 1, "outer_planes_before_relaxing": "Se, Ga at 1.2 Å", "on_the_relaxed_bare_face": "each element's outermost atom lies at a depth of 0.0 Å for Se and 1.2 Å for Ga", "hse06_gap_eV": 1.78, "r2scan_rvv10_gap_without_spin_orbit_coupling_eV": 1.39, "spin_orbit_coupling_included": true, "bare_ionisation_energy_eV": 5.43, "bare_electron_affinity_eV": 3.65}, "film": {"formula": "Ba2TiSi2O8", "space_group": "P4bm", "lattice_lengths_A": [8.534, 8.534, 5.156], "face": "(100)", "cells_in_the_ending": 1, "outer_planes_before_relaxing": "O, Ba at 1.0 Å, SiO at 1.4 Å, O at 1.8 Å", "on_the_relaxed_bare_face": "each element's outermost atom lies at a depth of 0.0 Å for O, 0.7 Å for Ba, 1.2 Å for Si and 2.6 Å for Ti", "note": "The lattice lengths are the unstrained crystal's, and the bare levels the strained film's.", "hse06_gap_eV": 5.86, "r2scan_rvv10_gap_without_spin_orbit_coupling_eV": 4.41, "spin_orbit_coupling_included": true, "bare_ionisation_energy_eV": 7.56, "bare_electron_affinity_eV": 1.69}, "fit": "2 cells of Ba₂TiSi₂O₈(100) on 7 of GaSe(0001), with [01-1] along [5-4-10], in 85.7 Å² and 242 atoms; the film is strained by +0.9% and −3.5% in the plane and +0.7% along its normal", "values": {"valence_offset_eV": -2.5, "conduction_offset_eV": 1.58, "work_of_separation_J_per_m2": 0.26, "shortest_distance_across_A": 2.98, "interface_dipole_eV": -0.38, "alignment": "straddling (type I), with the lower conduction edge in GaSe and the higher valence edge in GaSe"}, "standard_errors": {"valence_offset_eV": 0.01, "conduction_offset_eV": 0.01}, "definitions": {"valence_offset_eV": "The film's valence edge less the substrate's.", "conduction_offset_eV": "The film's conduction edge less the substrate's.", "work_of_separation_J_per_m2": "The energy to part the interface into two relaxed slabs, with the film still strained.", "shortest_distance_across_A": "The shortest distance between an atom of the substrate and one of the film.", "interface_dipole_eV": "How far joining raises the film's levels against the substrate's, from where a common vacuum level puts them.", "standard_errors": "Rough allowances for tied endings, a field in a slab, charge in r²SCAN's bands or a semimetal's gap on the k-mesh. They aren't statistical, and leave out the method's own error."}, "search": ["the learned potential PET-MAD, with D3's dispersion, relaxed 64 placings of 2 pairs of endings, and has a work of separation of 0.30 J/m² for this one", "GaSe ends, before relaxing and in one cell of its face, in Se, Ga at 1.2 Å", "Ba₂TiSi₂O₈ ends, before relaxing and in one cell of its face, in O, Ba at 1.0 Å, SiO at 1.4 Å, O at 1.8 Å"], "other_endings": ["in the same DFT with GaSe ending in another arrangement of the same planes, which ranks 0.00 J/m² behind: valence offset −2.52 eV, conduction offset +1.56 eV, dipole −0.38 eV and work of separation 0.26 J/m², with a bare ionisation energy of 5.41 eV for GaSe and O–Se nearest across (its joined cell's furthest atom, of Ba, moved 0.63 Å)", "another pair of endings ties with the first, in this ranking or in the potential's alone, so its values could have come first"], "bonding": "shortest distance across 2.98 Å (O–Se, the film's atom first); contacts within 1.17 times their covalent radii and 0.7 Å of both atoms' shortest: Ba–Se 3.5 per nm² at 3.48–3.81 Å", "structure": {"cell_A": [[-1.88, 9.768, 0.0], [-7.52, -6.512, 0.0], [0.0, 0.0, 67.2]], "symbols": "Se Ga Ga Se Se Ga Ga Se Se Ga Ga Se Se Ga Ga Se Se Ga Ga Se Se Ga Ga Se Se Ga Ga Se Se Ga Ga Se Se Ga Ga Se Se Ga Ga Se Se Ga Ga Se Se Ga Ga Se Se Ga Ga Se Se Ga Ga Se Se Ga Ga Se Se Ga Ga Se Se Ga Ga Se Se Ga Ga Se Se Ga Ga Se Se Ga Ga Se Se Ga Ga Se Se Ga Ga Se Se Ga Ga Se Se Ga Ga Se Se Ga Ga Se Se Ga Ga Se Se Ga Ga Se Se Ga Ga Se O Ba Si O O Ti O O O O Si Ba O O Ba Si O O Ti O O O O Si Ba O O Ba Si O O Ti O O O O Si Ba O O Ba Si O O Ti O O O O Si Ba O O Ba Si O O Ti O O O O Si Ba O O Ba Si O O Ti O O O O Si Ba O O Ba Si O O Ti O O O O Si Ba O O Ba Si O O Ti O O O O Si Ba O O Ba Si O O Ti O O O O Si Ba O O Ba Si O O Ti O O O O Si Ba O", "substrate_atoms": 112, "positions_from_the_learned_potential_A": [[-3.76, -2.17, 7.04], [-5.64, -3.25, 8.21], [-5.64, -3.26, 10.65], [-3.76, -2.17, 11.81], [-5.64, -3.26, 15.07], [-5.64, -1.09, 16.23], [-5.64, -1.09, 18.66], [-5.64, -3.26, 19.82], [-3.76, -2.17, 23.09], [-5.64, -3.26, 24.24], [-5.64, -3.26, 26.68], [-3.76, -2.17, 27.84], [-5.64, -3.26, 31.1], [-5.64, -1.09, 32.26], [-5.64, -1.13, 34.71], [-5.64, -3.26, 35.91], [-5.64, 1.09, 7.04], [-7.52, 0.0, 8.21], [-7.52, -0.0, 10.65], [-5.64, 1.09, 11.81], [-7.52, -0.0, 15.07], [-7.52, 2.17, 16.23], [-7.52, 2.17, 18.66], [-7.52, -0.0, 19.82], [-5.64, 1.09, 23.09], [-7.52, -0.0, 24.24], [-7.52, -0.0, 26.68], [-5.64, 1.09, 27.84], [-7.52, -0.0, 31.1], [-7.52, 2.17, 32.25], [-7.51, 2.18, 34.68], [-7.51, 0.01, 35.87], [-1.88, 1.09, 7.04], [-3.76, 0.0, 8.21], [-3.76, -0.0, 10.65], [-1.88, 1.09, 11.81], [-3.76, -0.0, 15.07], [-3.76, 2.17, 16.23], [-3.76, 2.17, 18.66], [-3.76, -0.0, 19.82], [-1.88, 1.09, 23.09], [-3.76, -0.0, 24.24], [-3.76, -0.0, 26.68], [-1.88, 1.09, 27.84], [-3.76, -0.0, 31.1], [-3.75, 2.17, 32.27], [-3.72, 2.19, 34.71], [-3.75, -0.02, 35.83], [-3.76, 4.34, 7.04], [-5.64, 3.26, 8.21], [-5.64, 3.26, 10.65], [-3.76, 4.34, 11.81], [-5.64, 3.26, 15.07], [-5.64, 5.43, 16.23], [-5.64, 5.43, 18.66], [-5.64, 3.26, 19.82], [-3.76, 4.34, 23.09], [-5.64, 3.26, 24.24], [-5.64, 3.26, 26.68], [-3.76, 4.34, 27.84], [-5.64, 3.26, 31.1], [-5.64, 5.43, 32.27], [-5.66, 5.45, 34.72], [-5.62, 3.25, 35.81], [-7.52, 4.34, 7.04], [-0.0, 0.0, 8.21], [-9.4, 3.26, 10.65], [-7.52, 4.34, 11.81], [0.0, 0.0, 15.07], [-7.52, -4.34, 16.23], [-7.52, -4.34, 18.66], [0.0, 0.0, 19.82], [-7.52, 4.34, 23.09], [0.0, 0.0, 24.24], [0.0, 0.0, 26.68], [-7.52, 4.34, 27.84], [0.0, 0.0, 31.1], [-7.52, -4.34, 32.27], [-7.52, -4.31, 34.71], [-0.04, -0.01, 35.81], [-7.52, -2.17, 7.04], [-1.88, 3.26, 8.21], [-1.88, 3.26, 10.65], [-7.52, -2.17, 11.81], [-1.88, 3.26, 15.07], [-1.88, 5.43, 16.23], [-1.88, 5.43, 18.66], [-1.88, 3.26, 19.82], [-7.52, -2.17, 23.09], [-1.88, 3.26, 24.24], [-1.88, 3.26, 26.68], [-7.52, -2.17, 27.84], [-1.88, 3.26, 31.1], [-1.88, 5.43, 32.26], [-1.89, 5.4, 34.71], [-1.85, 3.27, 35.89], [-1.88, 7.6, 7.04], [-3.76, 6.51, 8.21], [-3.76, 6.51, 10.65], [-1.88, 7.6, 11.81], [-3.76, 6.51, 15.07], [-1.88, -1.09, 16.23], [-1.88, -1.09, 18.66], [-3.76, 6.51, 19.82], [-1.88, 7.6, 23.09], [-3.76, 6.51, 24.24], [-3.76, 6.51, 26.68], [-1.88, 7.6, 27.84], [-3.76, 6.51, 31.1], [-1.89, -1.09, 32.24], [-1.88, -1.12, 34.65], [-3.76, 6.51, 35.89], [-8.28, 3.01, 60.16], [-5.94, 3.53, 59.45], [-9.02, 2.33, 58.92], [-1.12, -0.41, 58.71], [-1.44, 7.22, 58.62], [-5.15, -2.2, 57.57], [-6.73, -1.7, 57.32], [-8.12, 3.03, 57.59], [-5.27, -4.18, 57.54], [-7.8, -4.72, 56.82], [-6.3, -5.27, 56.8], [-6.61, 1.25, 56.29], [-1.52, 6.35, 55.92], [-7.66, 4.15, 55.29], [-5.21, 5.32, 54.99], [-1.97, 7.04, 54.51], [-3.47, 7.53, 54.47], [-8.39, 1.65, 54.13], [-8.3, 3.51, 53.47], [-0.49, 0.84, 53.47], [-4.57, -2.34, 53.47], [-7.22, 5.03, 52.81], [-6.98, -2.62, 52.39], [-5.49, -3.18, 52.37], [-7.05, 0.11, 51.97], [-8.02, 2.71, 51.69], [-4.73, -2.98, 50.95], [-5.64, 4.18, 50.66], [-8.78, 2.52, 50.27], [-0.87, -0.18, 50.24], [-8.63, 0.96, 49.83], [-5.01, -2.19, 49.17], [-6.6, -1.6, 49.17], [-7.86, 3.36, 49.17], [-5.1, -4.04, 48.51], [-7.68, -4.66, 48.1], [-6.18, -5.17, 48.07], [-6.61, 1.36, 47.68], [-1.48, 6.4, 47.39], [-7.59, 3.96, 46.66], [-5.2, 5.43, 46.36], [-1.95, 7.04, 45.97], [-3.46, 7.54, 45.94], [-8.39, 1.65, 45.53], [-8.3, 3.51, 44.87], [-0.49, 0.84, 44.87], [-4.57, -2.34, 44.87], [-7.22, 5.03, 44.21], [-6.99, -2.63, 43.86], [-5.51, -3.17, 43.83], [-7.01, 0.18, 43.35], [-8.19, 2.64, 43.04], [-4.72, -2.9, 42.42], [-5.61, 4.2, 42.1], [-8.82, 2.67, 41.52], [-0.93, -0.08, 41.52], [-8.69, 1.17, 40.81], [-5.12, -2.07, 40.78], [-6.68, -1.49, 41.03], [-7.87, 3.76, 40.69], [-5.25, -3.6, 39.74], [-7.75, -4.48, 39.46], [-6.21, -4.9, 39.36], [-6.42, 1.97, 38.91], [-7.66, 3.99, 38.11], [-3.58, 1.38, 60.16], [-1.24, 1.9, 59.45], [-4.32, 0.71, 58.92], [-5.82, 1.22, 58.71], [-4.26, -0.92, 58.62], [-2.33, 5.94, 57.57], [-3.91, 6.44, 57.32], [-3.42, 1.4, 57.59], [-2.45, 3.96, 57.54], [-4.98, 3.42, 56.82], [-3.48, 2.87, 56.8], [-1.91, -0.38, 56.29], [-4.34, -1.8, 55.92], [-2.96, 2.52, 55.29], [-8.03, -2.82, 54.99], [-4.79, -1.1, 54.51], [-6.29, -0.61, 54.47], [-3.69, 0.03, 54.13], [-3.6, 1.88, 53.47], [-5.19, 2.47, 53.47], [-1.75, 5.8, 53.47], [-2.52, 3.4, 52.81], [-4.16, 5.52, 52.39], [-2.67, 4.96, 52.37], [-2.35, -1.52, 51.97], [-3.32, 1.09, 51.69], [-1.91, 5.16, 50.95], [-0.94, 2.55, 50.66], [-4.08, 0.89, 50.27], [-5.57, 1.45, 50.24], [-3.93, -0.67, 49.83], [-2.19, 5.95, 49.17], [-3.78, 6.54, 49.17], [-3.16, 1.73, 49.17], [-2.28, 4.1, 48.51], [-4.86, 3.48, 48.1], [-3.36, 2.97, 48.07], [-1.91, -0.27, 47.68], [-4.3, -1.74, 47.39], [-2.89, 2.33, 46.66], [-8.02, -2.71, 46.36], [-4.77, -1.1, 45.97], [-6.28, -0.6, 45.94], [-3.69, 0.03, 45.53], [-3.6, 1.88, 44.87], [-5.19, 2.47, 44.87], [-1.75, 5.8, 44.87], [-2.52, 3.4, 44.21], [-4.17, 5.52, 43.87], [-2.69, 4.97, 43.82], [-2.29, -1.45, 43.35], [-3.51, 0.96, 43.08], [-1.91, 5.24, 42.41], [-0.81, 2.67, 41.93], [-4.12, 1.04, 41.57], [-5.63, 1.52, 41.54], [-3.97, -0.45, 40.82], [-2.3, 6.06, 40.76], [-3.85, 6.66, 40.99], [-3.15, 2.17, 40.82], [-2.37, 4.48, 39.72], [-4.94, 3.81, 39.71], [-3.47, 3.26, 39.49], [-1.89, 0.28, 38.95], [-3.37, 2.23, 38.26]], "relaxed_positions_A": [[-3.76, -2.17, 7.04], [-5.64, -3.25, 8.21], [-5.64, -3.26, 10.65], [-3.76, -2.17, 11.81], [-5.64, -3.26, 15.07], [-5.64, -1.09, 16.23], [-5.64, -1.09, 18.66], [-5.64, -3.26, 19.82], [-3.76, -2.17, 23.09], [-5.64, -3.26, 24.24], [-5.64, -3.26, 26.68], [-3.76, -2.17, 27.84], [-5.64, -3.26, 31.1], [-5.64, -1.09, 32.26], [-5.64, -1.14, 34.69], [-5.64, -3.26, 35.91], [-5.64, 1.09, 7.04], [-7.52, 0.0, 8.21], [-7.52, -0.0, 10.65], [-5.64, 1.09, 11.81], [-7.52, 0.0, 15.07], [-7.52, 2.17, 16.23], [-7.52, 2.17, 18.66], [-7.52, 0.0, 19.82], [-5.64, 1.09, 23.09], [-7.52, 0.0, 24.24], [-7.52, 0.0, 26.68], [-5.64, 1.09, 27.84], [-7.52, 0.0, 31.1], [-7.52, 2.17, 32.25], [-7.51, 2.19, 34.68], [-7.51, 0.01, 35.84], [-1.88, 1.09, 7.04], [-3.76, 0.0, 8.21], [-3.76, -0.0, 10.65], [-1.88, 1.09, 11.81], [-3.76, 0.0, 15.07], [-3.76, 2.17, 16.23], [-3.76, 2.17, 18.66], [-3.76, 0.0, 19.82], [-1.88, 1.09, 23.09], [-3.76, 0.0, 24.24], [-3.76, 0.0, 26.68], [-1.88, 1.09, 27.84], [-3.76, 0.0, 31.1], [-3.75, 2.17, 32.27], [-3.72, 2.2, 34.71], [-3.76, -0.02, 35.81], [-3.76, 4.34, 7.04], [-5.64, 3.26, 8.21], [-5.64, 3.26, 10.65], [-3.76, 4.34, 11.81], [-5.64, 3.26, 15.07], [-5.64, 5.43, 16.23], [-5.64, 5.43, 18.66], [-5.64, 3.26, 19.82], [-3.76, 4.34, 23.09], [-5.64, 3.26, 24.24], [-5.64, 3.26, 26.68], [-3.76, 4.34, 27.84], [-5.64, 3.26, 31.1], [-5.64, 5.43, 32.27], [-5.66, 5.45, 34.72], [-5.62, 3.26, 35.82], [-7.52, 4.34, 7.04], [-0.0, 0.0, 8.21], [-9.4, 3.26, 10.65], [-7.52, 4.34, 11.81], [0.0, 0.0, 15.07], [-7.52, -4.34, 16.23], [-7.52, -4.34, 18.66], [0.0, 0.0, 19.82], [-7.52, 4.34, 23.09], [0.0, 0.0, 24.24], [0.0, 0.0, 26.68], [-7.52, 4.34, 27.84], [0.0, 0.0, 31.1], [-7.52, -4.34, 32.27], [-7.52, -4.31, 34.71], [-0.03, -0.01, 35.81], [-7.52, -2.17, 7.04], [-1.88, 3.26, 8.21], [-1.88, 3.26, 10.65], [-7.52, -2.17, 11.81], [-1.88, 3.26, 15.07], [-1.88, 5.43, 16.23], [-1.88, 5.43, 18.66], [-1.88, 3.26, 19.82], [-7.52, -2.17, 23.09], [-1.88, 3.26, 24.24], [-1.88, 3.26, 26.68], [-7.52, -2.17, 27.84], [-1.88, 3.26, 31.1], [-1.88, 5.43, 32.26], [-1.89, 5.41, 34.7], [-1.86, 3.27, 35.89], [-1.88, 7.6, 7.04], [-3.76, 6.51, 8.21], [-3.76, 6.51, 10.65], [-1.88, 7.6, 11.81], [-3.76, 6.51, 15.07], [-1.88, -1.09, 16.23], [-1.88, -1.09, 18.66], [-3.76, 6.51, 19.82], [-1.88, 7.6, 23.09], [-3.76, 6.51, 24.24], [-3.76, 6.51, 26.68], [-1.88, 7.6, 27.84], [-3.76, 6.51, 31.1], [-1.89, -1.09, 32.23], [-1.87, -1.11, 34.64], [-3.75, 6.52, 35.86], [-8.28, 3.01, 60.14], [-5.94, 3.53, 59.44], [-9.02, 2.33, 58.91], [-1.12, -0.41, 58.7], [-1.44, 7.22, 58.61], [-5.15, -2.2, 57.56], [-6.73, -1.7, 57.31], [-8.12, 3.02, 57.58], [-5.27, -4.18, 57.53], [-7.8, -4.72, 56.81], [-6.3, -5.28, 56.79], [-6.61, 1.24, 56.28], [-1.52, 6.34, 55.91], [-7.66, 4.15, 55.28], [-5.21, 5.32, 54.98], [-1.97, 7.04, 54.5], [-3.47, 7.53, 54.45], [-8.39, 1.65, 54.12], [-8.3, 3.51, 53.46], [-0.49, 0.84, 53.46], [-4.57, -2.34, 53.45], [-7.22, 5.03, 52.8], [-6.98, -2.62, 52.38], [-5.49, -3.18, 52.36], [-7.05, 0.1, 51.96], [-8.02, 2.71, 51.67], [-4.73, -2.99, 50.94], [-5.64, 4.18, 50.65], [-8.78, 2.52, 50.25], [-0.87, -0.18, 50.23], [-8.63, 0.96, 49.82], [-5.01, -2.19, 49.16], [-6.6, -1.6, 49.16], [-7.86, 3.36, 49.16], [-5.1, -4.05, 48.5], [-7.68, -4.67, 48.09], [-6.18, -5.18, 48.06], [-6.61, 1.36, 47.67], [-1.48, 6.4, 47.37], [-7.59, 3.96, 46.64], [-5.2, 5.43, 46.35], [-1.95, 7.03, 45.95], [-3.46, 7.54, 45.93], [-8.39, 1.65, 45.52], [-8.3, 3.51, 44.86], [-0.49, 0.84, 44.86], [-4.57, -2.34, 44.86], [-7.22, 5.03, 44.2], [-6.99, -2.62, 43.84], [-5.51, -3.17, 43.82], [-7.01, 0.17, 43.36], [-8.19, 2.63, 43.03], [-4.73, -2.9, 42.4], [-5.61, 4.21, 42.09], [-8.82, 2.68, 41.51], [-0.94, -0.07, 41.51], [-8.69, 1.18, 40.79], [-5.12, -2.08, 40.77], [-6.68, -1.5, 41.03], [-7.87, 3.77, 40.69], [-5.24, -3.6, 39.73], [-7.75, -4.47, 39.46], [-6.22, -4.9, 39.35], [-6.44, 1.95, 38.94], [-7.69, 3.97, 38.11], [-3.58, 1.38, 60.14], [-1.24, 1.9, 59.44], [-4.32, 0.7, 58.91], [-5.82, 1.21, 58.7], [-4.26, -0.92, 58.61], [-2.33, 5.94, 57.56], [-3.91, 6.44, 57.31], [-3.42, 1.4, 57.58], [-2.45, 3.96, 57.53], [-4.98, 3.42, 56.81], [-3.48, 2.86, 56.79], [-1.91, -0.38, 56.28], [-4.34, -1.8, 55.91], [-2.96, 2.52, 55.28], [-8.03, -2.82, 54.98], [-4.79, -1.1, 54.5], [-6.29, -0.61, 54.45], [-3.69, 0.02, 54.12], [-3.6, 1.88, 53.46], [-5.19, 2.47, 53.46], [-1.75, 5.8, 53.45], [-2.52, 3.4, 52.8], [-4.16, 5.52, 52.38], [-2.67, 4.96, 52.36], [-2.35, -1.52, 51.96], [-3.32, 1.08, 51.67], [-1.91, 5.15, 50.94], [-0.94, 2.55, 50.65], [-4.08, 0.89, 50.25], [-5.57, 1.45, 50.23], [-3.93, -0.67, 49.82], [-2.19, 5.95, 49.16], [-3.78, 6.54, 49.16], [-3.16, 1.73, 49.16], [-2.28, 4.09, 48.5], [-4.86, 3.47, 48.09], [-3.36, 2.96, 48.06], [-1.91, -0.27, 47.67], [-4.3, -1.74, 47.37], [-2.89, 2.33, 46.64], [-8.02, -2.72, 46.35], [-4.77, -1.11, 45.95], [-6.28, -0.6, 45.93], [-3.69, 0.02, 45.52], [-3.6, 1.88, 44.86], [-5.19, 2.47, 44.86], [-1.75, 5.8, 44.86], [-2.52, 3.4, 44.2], [-4.17, 5.52, 43.85], [-2.69, 4.97, 43.81], [-2.29, -1.45, 43.36], [-3.51, 0.96, 43.07], [-1.91, 5.25, 42.39], [-0.82, 2.69, 41.93], [-4.12, 1.04, 41.56], [-5.64, 1.53, 41.53], [-3.98, -0.44, 40.8], [-2.29, 6.06, 40.75], [-3.84, 6.66, 40.98], [-3.16, 2.17, 40.8], [-2.37, 4.48, 39.72], [-4.95, 3.8, 39.69], [-3.47, 3.25, 39.47], [-1.89, 0.27, 38.97], [-3.36, 2.23, 38.25]], "largest_force_eV_per_A": 0.065}, "notes_on_the_results": {"warnings": ["In the slab of Ba₂TiSi₂O₈, the elements' potentials have shifted from the bulk's by amounts that differ by 0.29 eV, and their mean places its edges."]}, "run_times": ["structure search with the learned potential PET-MAD and D3 (242 atoms): 763 s on 16 vCPUs (AMD EPYC).", "r²SCAN+rVV10 potentials and edges of a bulk crystal in our DFT code, 2 runs (8 to 26 atoms): 5 to 10 s each on 16 vCPUs (AMD EPYC).", "HSE06 band edges of a bulk crystal in our DFT code (8 atoms): 9 s on 16 vCPUs (AMD EPYC).", "HSE06 band edges of a bulk crystal in our DFT code (26 atoms): 10 s on 60 vCPUs (AMD EPYC).", "r²SCAN+rVV10 relaxation of a slab in our DFT code, 5 runs (112 to 242 atoms): 132 to 1,236 s each on 16 vCPUs (AMD EPYC, Intel Xeon).", "r²SCAN+rVV10 single point of a slab in our DFT code, 2 runs (242 atoms): 617 to 1,284 s each on 60 vCPUs (Intel Xeon).", "r²SCAN+rVV10 single point of a slab in our DFT code, 3 runs (112 to 130 atoms): 143 to 285 s each on 16 vCPUs (AMD EPYC, Intel Xeon)."]}